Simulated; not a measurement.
{"material": "Fm-3m Be₂C(111) on F-43m CdTe(111)B", "family": "junctions of semiconductors and insulators", "design": {"substrate": "CdTe", "film": "Be2C", "fit": 1}, "method": "One abrupt interface between two stoichiometric slabs in vacuum, at 0 K, with the film strained to the substrate. Indices are on the axes of each space group's standard setting. Each crystal was relaxed beforehand in r²SCAN+rVV10 in VASP. The learned potential PET-MAD ranked its faces and endings, and with D3 chose the arrangement, and but for magnetic metals and some other magnets set the film's thinning and inner displacements and each slab's far face, which DFT holds as they are. r²SCAN+rVV10 in our DFT code (PAW, 480 eV, dipole correction) relaxed up to 6 Å on each side of the interface, and the same atoms of each slab alone, for up to three pairs of endings. The values are those of the pair with the highest work of separation less the cost of its two cuts, which is the potential's less what the bare slabs gain in DFT. Band edges are those of the unstrained bulk crystals in HSE06, plus any spin–orbit shift from r²SCAN in VASP, lined up by the atoms' potentials in each slab's middle, and followed to the interface along any field there.", "check_against_measurements": {"summary": "The valence offsets were compared with published measurements on 103 pairs, whatever face was measured, and the conduction offsets on 40, many of them derived from measured gaps. They were 0.91 and 0.93 eV off (root mean square). Half of the valence offsets were within 0.38 eV, but 19 missed by over 1 eV, and the worst by 3.9 eV. Sorted afterwards, those with a face that is said to be made neutral by a partly filled plane, or with a warning of a field, did no better than predicting no change, and those with a gap of over 6 eV were about 1.2 eV off. The work and the dipole are unchecked. About a fifth of the library was added after this comparison: most of its magnets, ordered alloys and semimetals, every crystal of over 24 atoms, and those with Pr, Nd or a noble gas.", "properties": {"valence offset": {"bar": "missed, with a mean error in a change of 0.92 eV, against a bar of 0.35 and 1.76 for predicting no change", "least_change_taken_as_resolved": "0.95 eV"}, "conduction offset": {"bar": "missed, with a mean error in a change of 0.70 eV, against a bar of 0.35 and 1.42 for predicting no change", "least_change_taken_as_resolved": "0.95 eV"}}}, "known_limit": "Our DFT code often warns that a k-mesh, which is shifted off Γ, lacks the crystal's symmetry. For 107 bulk crystals with that warning, the HSE06 gaps were within 0.1 eV of VASP's. Its effect on the slabs is untested.", "warnings": ["Nothing tests how far the two crystals would react in time, or whether this interface could be grown. Other faces, endings or oxygen contents can give very different values."], "caution": "Some of these results are doubtful; see the notes after them.", "substrate": {"formula": "CdTe", "space_group": "F-43m", "lattice_lengths_A": [6.527, 6.527, 6.527], "face": "(111)B", "cells_in_the_ending": 4, "outer_planes_before_relaxing": "Cd, Te₄ at 2.8 Å", "on_the_relaxed_bare_face": "each element's outermost atom lies at a depth of 0.0 Å for Cd and 0.8 Å for Te", "hse06_gap_eV": 1.29, "r2scan_rvv10_gap_without_spin_orbit_coupling_eV": 1.17, "spin_orbit_coupling_included": true, "bare_ionisation_energy_eV": 5.24, "bare_electron_affinity_eV": 3.95}, "film": {"formula": "Be2C", "space_group": "Fm-3m", "lattice_lengths_A": [4.325, 4.325, 4.325], "face": "(111)", "cells_in_the_ending": 1, "outer_planes_before_relaxing": "Be, C at 0.6 Å, Be at 1.2 Å, Be at 2.5 Å", "on_the_relaxed_bare_face": "each element's outermost atom lies at a depth of 0.0 Å for Be and 0.5 Å for C", "note": "The lattice lengths are the unstrained crystal's, and the bare levels the strained film's.", "hse06_gap_eV": 1.91, "r2scan_rvv10_gap_without_spin_orbit_coupling_eV": 1.5, "spin_orbit_coupling_included": false, "bare_ionisation_energy_eV": 3.96, "bare_electron_affinity_eV": 2.05}, "fit": "9 cells of Be₂C(111) on 4 of CdTe(111)B, with [1-10] along [10-1], in 73.8 Å² and 264 atoms; the film is strained by +0.6% and +0.6% in the plane and +0.0% along its normal", "values": {"valence_offset_eV": 0.69, "conduction_offset_eV": 1.31, "work_of_separation_J_per_m2": 0.56, "shortest_distance_across_A": 2.32, "interface_dipole_eV": -0.59, "alignment": "staggered (type II), with the lower conduction edge in CdTe and the higher valence edge in Be₂C"}, "standard_errors": {"valence_offset_eV": 0.2, "conduction_offset_eV": 0.2, "interface_dipole_eV": 0.2}, "definitions": {"valence_offset_eV": "The film's valence edge less the substrate's.", "conduction_offset_eV": "The film's conduction edge less the substrate's.", "work_of_separation_J_per_m2": "The energy to part the interface into two relaxed slabs, with the film still strained.", "shortest_distance_across_A": "The shortest distance between an atom of the substrate and one of the film.", "interface_dipole_eV": "How far joining raises the film's levels against the substrate's, from where a common vacuum level puts them.", "standard_errors": "Rough allowances for tied endings, a field in a slab, charge in r²SCAN's bands or a semimetal's gap on the k-mesh. They aren't statistical, and leave out the method's own error."}, "search": ["the learned potential PET-MAD, with D3's dispersion, relaxed 32 placings of 2 pairs of endings, and has a work of separation of 0.65 J/m² for this one", "CdTe(111)B is made neutral by a partly filled outer plane, and ends, before relaxing and in 4 cells of its face, in Cd, Te₄ at 2.8 Å", "Be₂C ends, before relaxing and in one cell of its face, in Be, C at 0.6 Å, Be at 1.2 Å, Be at 2.5 Å"], "other_endings": ["in the same DFT with CdTe ending in Te₃, Cd₄ at 0.9 Å, which ranks 0.40 J/m² behind: valence offset +1.26 eV, conduction offset +1.87 eV, dipole −0.74 eV and work of separation 0.29 J/m², with a bare ionisation energy of 5.96 eV for CdTe and Be–Te nearest across (its joined cell's furthest atom, of Cd, moved 0.52 Å; less sure, for a field in a slab and charge in r²SCAN's own bands)"], "bonding": "shortest distance across 2.32 Å (C–Cd, the film's atom first); contacts within 1.17 times their covalent radii and 0.7 Å of both atoms' shortest: C–Cd 1.4 per nm² at 2.32 Å, Be–Cd 4.1 per nm² at 2.68–2.77 Å", "structure": {"cell_A": [[9.23, 0.0, 0.0], [4.615, 7.994, 0.0], [0.0, 0.0, 53.76]], "symbols": "Cd Cd Cd Te Te Te Te Cd Cd Cd Cd Te Te Te Te Cd Cd Cd Cd Te Te Te Te Cd Cd Cd Cd Te Te Te Te Cd Cd Cd Cd Te Te Te Te Cd Cd Cd Cd Te Te Te Te Cd Be C Be Be C Be Be C Be Be C Be Be C Be Be C Be Be C Be Be C Be Be C Be Be C Be Be C Be Be C Be Be C Be Be C Be Be C Be Be C Be Be C Be Be C Be Be C Be Be C Be Be C Be Be C Be Be C Be Be C Be Be C Be Be C Be Be C Be Be C Be Be C Be Be C Be Be C Be Be C Be Be C Be Be C Be Be C Be Be C Be Be C Be Be C Be Be C Be Be C Be Be C Be Be C Be Be C Be Be C Be Be C Be Be C Be Be C Be Be C Be Be C Be Be C Be Be C Be Be C Be Be C Be Be C Be Be C Be Be C Be Be C Be Be C Be Be C Be Be C Be Be C Be Be C Be Be C Be Be C Be Be C Be Be C Be Be C Be Be C Be Be C Be Be C Be Be C Be Be C Be", "substrate_atoms": 48, "positions_from_the_learned_potential_A": [[13.67, 7.9, 6.75], [11.54, 4.22, 6.75], [9.43, 7.89, 6.75], [2.32, 1.34, 6.79], [4.87, 5.19, 6.76], [6.93, 1.64, 6.77], [8.97, 5.19, 6.76], [2.31, 1.33, 9.64], [4.63, 5.32, 9.59], [6.92, 1.35, 9.59], [9.22, 5.32, 9.59], [4.62, 2.66, 10.56], [6.92, 6.66, 10.56], [9.23, 2.66, 10.56], [11.54, 6.66, 10.56], [4.62, 2.66, 13.39], [6.92, 6.66, 13.39], [9.23, 2.66, 13.39], [11.54, 6.66, 13.39], [6.92, 4.0, 14.33], [4.62, -0.0, 14.33], [2.31, 4.0, 14.33], [0.0, 0.0, 14.33], [6.92, 4.0, 17.16], [4.62, -0.0, 17.16], [2.31, 4.0, 17.16], [0.0, 0.0, 17.16], [9.23, 5.33, 18.1], [6.92, 1.33, 18.1], [4.62, 5.33, 18.1], [2.31, 1.33, 18.1], [9.23, 5.33, 20.92], [6.92, 1.33, 20.92], [4.62, 5.33, 20.92], [2.31, 1.33, 20.92], [11.52, 6.67, 22.01], [9.24, 2.66, 21.81], [6.92, 6.66, 21.84], [4.61, 2.67, 21.84], [11.32, 6.77, 24.86], [9.52, 2.49, 24.54], [7.01, 6.63, 24.61], [4.69, 2.6, 24.61], [4.64, 7.95, 25.8], [2.35, 3.98, 25.8], [4.39, 0.12, 25.85], [7.14, 3.86, 25.59], [4.89, 5.16, 26.65], [8.09, 3.32, 47.01], [9.63, 4.21, 46.55], [6.55, 2.43, 45.92], [9.62, 4.21, 44.67], [8.09, 5.1, 44.04], [8.09, 3.32, 43.43], [8.09, 5.1, 42.19], [8.09, 3.32, 41.56], [9.62, 4.21, 40.94], [8.09, 3.32, 39.69], [9.62, 4.21, 39.07], [8.09, 5.1, 38.44], [9.62, 4.21, 37.19], [8.09, 5.1, 36.57], [8.09, 3.32, 35.95], [8.09, 5.1, 34.7], [8.09, 3.32, 34.07], [9.62, 4.21, 33.45], [8.09, 3.31, 32.2], [9.62, 4.2, 31.6], [8.1, 5.1, 30.96], [9.63, 4.18, 29.66], [8.09, 5.11, 29.1], [8.07, 3.33, 28.45], [1.93, 3.32, 47.01], [3.47, 4.21, 46.55], [9.62, 2.43, 45.92], [3.47, 4.21, 44.67], [11.16, 5.1, 44.04], [1.93, 3.32, 43.43], [11.16, 5.1, 42.19], [1.93, 3.32, 41.56], [3.47, 4.21, 40.94], [1.93, 3.32, 39.69], [3.47, 4.21, 39.07], [11.16, 5.1, 38.44], [3.47, 4.21, 37.19], [11.16, 5.1, 36.57], [1.93, 3.32, 35.95], [11.16, 5.1, 34.7], [1.93, 3.32, 34.07], [3.47, 4.21, 33.45], [1.92, 3.31, 32.2], [3.48, 4.21, 31.58], [11.15, 5.09, 30.98], [3.41, 4.17, 29.69], [11.15, 5.11, 29.13], [11.15, 3.34, 28.39], [5.01, 3.32, 47.01], [6.55, 4.21, 46.55], [3.47, 2.43, 45.92], [6.55, 4.21, 44.67], [5.01, 5.1, 44.04], [5.01, 3.32, 43.43], [5.01, 5.1, 42.19], [5.01, 3.32, 41.56], [6.55, 4.21, 40.94], [5.01, 3.32, 39.69], [6.55, 4.21, 39.07], [5.01, 5.1, 38.44], [6.55, 4.21, 37.19], [5.01, 5.1, 36.57], [5.01, 3.32, 35.95], [5.01, 5.1, 34.7], [5.01, 3.32, 34.07], [6.55, 4.21, 33.45], [5.01, 3.31, 32.2], [6.54, 4.21, 31.58], [5.0, 5.1, 30.99], [6.59, 4.18, 29.69], [5.0, 5.1, 28.99], [5.01, 3.24, 28.66], [6.55, 0.66, 47.01], [8.09, 1.54, 46.55], [9.62, 7.76, 45.92], [8.09, 1.54, 44.67], [6.55, 2.43, 44.04], [6.55, 0.65, 43.43], [6.55, 2.43, 42.19], [6.55, 0.65, 41.56], [8.09, 1.54, 40.94], [6.55, 0.65, 39.69], [8.09, 1.54, 39.07], [6.55, 2.43, 38.44], [8.09, 1.54, 37.19], [6.55, 2.43, 36.57], [6.55, 0.65, 35.95], [6.55, 2.43, 34.7], [6.55, 0.65, 34.07], [8.09, 1.54, 33.45], [6.55, 0.66, 32.22], [8.09, 1.55, 31.6], [6.55, 2.42, 30.96], [8.11, 1.55, 29.66], [6.54, 2.42, 29.1], [6.53, 0.64, 28.63], [0.39, 0.66, 47.01], [1.93, 1.54, 46.55], [12.7, 7.76, 45.92], [1.93, 1.54, 44.67], [9.62, 2.43, 44.04], [0.39, 0.65, 43.43], [9.62, 2.43, 42.19], [0.39, 0.65, 41.56], [1.93, 1.54, 40.94], [0.39, 0.65, 39.69], [1.93, 1.54, 39.07], [9.62, 2.43, 38.44], [1.93, 1.54, 37.19], [9.62, 2.43, 36.57], [0.39, 0.65, 35.95], [9.62, 2.43, 34.7], [0.39, 0.65, 34.07], [1.93, 1.54, 33.45], [0.4, 0.66, 32.2], [1.93, 1.54, 31.59], [9.63, 2.42, 30.93], [1.94, 1.54, 29.6], [9.62, 2.43, 29.02], [9.6, 0.65, 28.39], [3.47, 0.66, 47.01], [5.01, 1.54, 46.55], [6.55, 7.76, 45.92], [5.01, 1.54, 44.67], [3.47, 2.43, 44.04], [3.47, 0.65, 43.43], [3.47, 2.43, 42.19], [3.47, 0.65, 41.56], [5.01, 1.54, 40.94], [3.47, 0.65, 39.69], [5.01, 1.54, 39.07], [3.47, 2.43, 38.44], [5.01, 1.54, 37.19], [3.47, 2.43, 36.57], [3.47, 0.65, 35.95], [3.47, 2.43, 34.7], [3.47, 0.65, 34.07], [5.01, 1.54, 33.45], [3.46, 0.66, 32.21], [5.0, 1.54, 31.61], [3.46, 2.42, 30.95], [4.98, 1.5, 29.73], [3.48, 2.42, 29.08], [3.52, 0.62, 28.43], [9.62, 5.99, 47.01], [11.16, 6.87, 46.55], [8.09, 5.1, 45.92], [11.16, 6.87, 44.67], [9.62, 7.76, 44.04], [9.62, 5.98, 43.43], [9.62, 7.76, 42.19], [9.62, 5.98, 41.56], [11.16, 6.87, 40.94], [9.62, 5.98, 39.69], [11.16, 6.87, 39.07], [9.62, 7.76, 38.44], [11.16, 6.87, 37.19], [9.62, 7.76, 36.57], [9.62, 5.98, 35.95], [9.62, 7.76, 34.7], [9.62, 5.98, 34.07], [11.16, 6.87, 33.45], [9.62, 5.98, 32.22], [11.16, 6.87, 31.63], [9.63, 7.76, 31.01], [11.14, 6.88, 29.77], [9.64, 7.75, 29.17], [9.63, 6.0, 28.64], [3.47, 5.99, 47.01], [5.01, 6.87, 46.55], [11.16, 5.1, 45.92], [5.01, 6.87, 44.67], [12.7, 7.76, 44.04], [3.47, 5.98, 43.43], [12.7, 7.76, 42.19], [3.47, 5.98, 41.56], [5.01, 6.87, 40.94], [3.47, 5.98, 39.69], [5.01, 6.87, 39.07], [12.7, 7.76, 38.44], [5.01, 6.87, 37.19], [12.7, 7.76, 36.57], [3.47, 5.98, 35.95], [12.7, 7.76, 34.7], [3.47, 5.98, 34.07], [5.01, 6.87, 33.45], [3.46, 5.99, 32.21], [5.01, 6.87, 31.58], [12.7, 7.77, 30.98], [5.01, 6.94, 29.69], [12.68, 7.76, 29.13], [12.62, 6.02, 28.69], [6.55, 5.99, 47.01], [8.09, 6.87, 46.55], [5.01, 5.1, 45.92], [8.09, 6.87, 44.67], [6.55, 7.76, 44.04], [6.55, 5.98, 43.43], [6.55, 7.76, 42.19], [6.55, 5.98, 41.56], [8.09, 6.87, 40.94], [6.55, 5.98, 39.69], [8.09, 6.87, 39.07], [6.55, 7.76, 38.44], [8.09, 6.87, 37.19], [6.55, 7.76, 36.57], [6.55, 5.98, 35.95], [6.55, 7.76, 34.7], [6.55, 5.98, 34.07], [8.09, 6.87, 33.45], [6.55, 5.99, 32.2], [8.08, 6.87, 31.61], [6.55, 7.78, 30.95], [8.11, 6.91, 29.73], [6.56, 7.75, 29.08], [6.61, 6.02, 28.66]], "relaxed_positions_A": [[13.67, 7.9, 6.75], [11.54, 4.22, 6.75], [9.43, 7.89, 6.75], [2.32, 1.34, 6.79], [4.87, 5.19, 6.76], [6.93, 1.64, 6.77], [8.97, 5.19, 6.76], [2.31, 1.33, 9.64], [4.63, 5.32, 9.59], [6.92, 1.35, 9.59], [9.22, 5.32, 9.59], [4.62, 2.66, 10.56], [6.92, 6.66, 10.56], [9.23, 2.66, 10.56], [11.54, 6.66, 10.56], [4.62, 2.66, 13.39], [6.92, 6.66, 13.39], [9.23, 2.66, 13.39], [11.54, 6.66, 13.39], [6.92, 4.0, 14.33], [4.62, 0.0, 14.33], [2.31, 4.0, 14.33], [0.0, 0.0, 14.33], [6.92, 4.0, 17.16], [4.62, 0.0, 17.16], [2.31, 4.0, 17.16], [0.0, 0.0, 17.16], [9.23, 5.33, 18.1], [6.92, 1.33, 18.1], [4.62, 5.33, 18.1], [2.31, 1.33, 18.1], [9.23, 5.33, 20.92], [6.92, 1.33, 20.92], [4.62, 5.33, 20.92], [2.31, 1.33, 20.92], [11.53, 6.66, 21.9], [9.24, 2.66, 21.81], [6.92, 6.66, 21.77], [4.61, 2.66, 21.77], [11.41, 6.75, 24.74], [9.48, 2.52, 24.58], [7.04, 6.68, 24.55], [4.64, 2.55, 24.55], [4.67, 7.92, 25.72], [2.38, 4.0, 25.71], [4.51, 0.05, 25.75], [7.06, 3.91, 25.39], [4.91, 5.15, 26.71], [8.08, 3.32, 47.09], [9.62, 4.21, 46.62], [6.55, 2.43, 46.0], [9.62, 4.21, 44.75], [8.08, 5.09, 44.11], [8.08, 3.32, 43.5], [8.08, 5.09, 42.26], [8.08, 3.32, 41.64], [9.62, 4.21, 41.01], [8.08, 3.32, 39.76], [9.62, 4.21, 39.14], [8.08, 5.09, 38.52], [9.62, 4.21, 37.27], [8.08, 5.09, 36.64], [8.08, 3.32, 36.02], [8.08, 5.09, 34.77], [8.08, 3.32, 34.15], [9.62, 4.21, 33.52], [8.09, 3.31, 32.27], [9.62, 4.2, 31.65], [8.09, 5.1, 31.03], [9.63, 4.2, 29.74], [8.1, 5.1, 29.15], [8.09, 3.31, 28.59], [1.93, 3.32, 47.09], [3.47, 4.21, 46.62], [9.62, 2.43, 46.0], [3.47, 4.21, 44.75], [11.16, 5.09, 44.11], [1.93, 3.32, 43.5], [11.16, 5.09, 42.26], [1.93, 3.32, 41.64], [3.47, 4.21, 41.01], [1.93, 3.32, 39.76], [3.47, 4.21, 39.14], [11.16, 5.09, 38.52], [3.47, 4.21, 37.27], [11.16, 5.09, 36.64], [1.93, 3.32, 36.02], [11.16, 5.09, 34.77], [1.93, 3.32, 34.15], [3.47, 4.21, 33.52], [1.92, 3.31, 32.27], [3.48, 4.21, 31.64], [11.15, 5.1, 31.04], [3.42, 4.18, 29.74], [11.15, 5.11, 29.17], [11.16, 3.33, 28.52], [5.01, 3.32, 47.09], [6.55, 4.21, 46.62], [3.47, 2.43, 46.0], [6.55, 4.21, 44.75], [5.01, 5.09, 44.11], [5.01, 3.32, 43.5], [5.01, 5.09, 42.26], [5.01, 3.32, 41.64], [6.55, 4.21, 41.01], [5.01, 3.32, 39.76], [6.55, 4.21, 39.14], [5.01, 5.09, 38.52], [6.55, 4.21, 37.27], [5.01, 5.09, 36.64], [5.01, 3.32, 36.02], [5.01, 5.09, 34.77], [5.01, 3.32, 34.15], [6.55, 4.21, 33.52], [5.01, 3.31, 32.27], [6.54, 4.21, 31.63], [5.0, 5.1, 31.08], [6.58, 4.18, 29.74], [5.0, 5.1, 29.03], [5.01, 3.23, 28.7], [6.55, 0.66, 47.09], [8.09, 1.54, 46.62], [9.62, 7.76, 46.0], [8.09, 1.54, 44.75], [6.55, 2.43, 44.11], [6.55, 0.65, 43.5], [6.55, 2.43, 42.26], [6.55, 0.65, 41.64], [8.08, 1.54, 41.01], [6.55, 0.65, 39.76], [8.08, 1.54, 39.14], [6.55, 2.43, 38.52], [8.08, 1.54, 37.27], [6.55, 2.43, 36.64], [6.55, 0.65, 36.02], [6.55, 2.43, 34.77], [6.55, 0.65, 34.15], [8.08, 1.54, 33.52], [6.55, 0.66, 32.29], [8.09, 1.54, 31.65], [6.55, 2.42, 31.03], [8.1, 1.54, 29.74], [6.55, 2.42, 29.15], [6.54, 0.64, 28.68], [0.39, 0.66, 47.09], [1.93, 1.54, 46.62], [12.7, 7.76, 46.0], [1.93, 1.54, 44.75], [9.62, 2.43, 44.11], [0.39, 0.65, 43.5], [9.62, 2.43, 42.26], [0.39, 0.65, 41.64], [1.93, 1.54, 41.01], [0.39, 0.65, 39.76], [1.93, 1.54, 39.14], [9.62, 2.43, 38.52], [1.93, 1.54, 37.27], [9.62, 2.43, 36.64], [0.39, 0.65, 36.02], [9.62, 2.43, 34.77], [0.39, 0.65, 34.15], [1.93, 1.54, 33.52], [0.39, 0.66, 32.27], [1.93, 1.54, 31.65], [9.63, 2.43, 31.01], [1.93, 1.54, 29.7], [9.62, 2.43, 29.09], [9.61, 0.65, 28.51], [3.47, 0.66, 47.09], [5.01, 1.54, 46.62], [6.55, 7.76, 46.0], [5.01, 1.54, 44.75], [3.47, 2.43, 44.11], [3.47, 0.65, 43.5], [3.47, 2.43, 42.26], [3.47, 0.65, 41.64], [5.01, 1.54, 41.01], [3.47, 0.65, 39.76], [5.01, 1.54, 39.14], [3.47, 2.43, 38.52], [5.01, 1.54, 37.27], [3.47, 2.43, 36.64], [3.47, 0.65, 36.02], [3.47, 2.43, 34.77], [3.47, 0.65, 34.15], [5.01, 1.54, 33.52], [3.46, 0.66, 32.28], [5.01, 1.54, 31.67], [3.46, 2.42, 31.03], [5.0, 1.5, 29.8], [3.48, 2.42, 29.13], [3.5, 0.63, 28.58], [9.62, 5.98, 47.09], [11.16, 6.87, 46.62], [8.09, 5.1, 46.0], [11.16, 6.87, 44.75], [9.62, 7.76, 44.11], [9.62, 5.98, 43.5], [9.62, 7.76, 42.26], [9.62, 5.98, 41.64], [11.16, 6.87, 41.01], [9.62, 5.98, 39.76], [11.16, 6.87, 39.14], [9.62, 7.76, 38.52], [11.16, 6.87, 37.27], [9.62, 7.76, 36.64], [9.62, 5.98, 36.02], [9.62, 7.76, 34.77], [9.62, 5.98, 34.15], [11.16, 6.87, 33.52], [9.62, 5.98, 32.29], [11.16, 6.87, 31.68], [9.62, 7.76, 31.08], [11.13, 6.89, 29.82], [9.63, 7.75, 29.22], [9.63, 6.0, 28.68], [3.47, 5.98, 47.09], [5.01, 6.87, 46.62], [11.16, 5.1, 46.0], [5.01, 6.87, 44.75], [12.7, 7.76, 44.11], [3.47, 5.98, 43.5], [12.7, 7.76, 42.26], [3.47, 5.98, 41.64], [5.01, 6.87, 41.01], [3.47, 5.98, 39.76], [5.01, 6.87, 39.14], [12.7, 7.76, 38.52], [5.01, 6.87, 37.27], [12.7, 7.76, 36.64], [3.47, 5.98, 36.02], [12.7, 7.76, 34.77], [3.47, 5.98, 34.15], [5.01, 6.87, 33.52], [3.46, 5.99, 32.28], [5.01, 6.86, 31.64], [12.69, 7.77, 31.04], [5.01, 6.93, 29.74], [12.68, 7.76, 29.17], [12.61, 6.03, 28.74], [6.55, 5.98, 47.09], [8.09, 6.87, 46.62], [5.01, 5.1, 46.0], [8.09, 6.87, 44.75], [6.55, 7.76, 44.11], [6.55, 5.98, 43.5], [6.55, 7.76, 42.26], [6.55, 5.98, 41.64], [8.08, 6.87, 41.01], [6.55, 5.98, 39.76], [8.08, 6.87, 39.14], [6.55, 7.76, 38.52], [8.08, 6.87, 37.27], [6.55, 7.76, 36.64], [6.55, 5.98, 36.02], [6.55, 7.76, 34.77], [6.55, 5.98, 34.15], [8.08, 6.87, 33.52], [6.55, 5.99, 32.27], [8.08, 6.87, 31.67], [6.55, 7.77, 31.03], [8.11, 6.9, 29.8], [6.56, 7.76, 29.13], [6.63, 6.03, 28.7]], "largest_force_eV_per_A": 0.02}, "notes_on_the_results": {"warnings": ["CdTe's bare levels, and so the dipole, are those of its partly filled plane, and may be far from a real surface's. So may the line-up, where the crystals hardly bond.", "In r²SCAN's narrower gaps the two crystals' bands overlap, so charge that passes between them may make the offsets too small.", "The joined cell has rearranged, moving an atom of Cd in CdTe by 2.9 Å, and another search could end elsewhere.", "Alone, the slab of CdTe has rearranged, moving an atom of Cd by 3.2 Å, much as in the joined cell. Its bare levels are that slab's, and the work is measured against it."]}, "run_times": ["structure search with the learned potential PET-MAD and D3 (264 atoms): 753 s on 16 vCPUs (AMD EPYC).", "r²SCAN+rVV10 potentials and edges of a bulk crystal in our DFT code, 2 runs (2 to 3 atoms): 4 s each on 16 vCPUs (AMD EPYC).", "HSE06 band edges of a bulk crystal in our DFT code, 2 runs (2 to 3 atoms): 5 to 9 s each on 16 vCPUs (AMD EPYC).", "r²SCAN+rVV10 relaxation of a slab in our DFT code, 5 runs (48 to 264 atoms): 44 to 496 s each on 16 vCPUs (AMD EPYC, Intel Xeon).", "r²SCAN+rVV10 single point of a slab in our DFT code, 5 runs (48 to 264 atoms): 69 to 727 s each on 16 vCPUs (AMD EPYC, Intel Xeon)."]}